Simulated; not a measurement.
{"property": "wetting of a surface by a metal: the energies of its first pseudomorphic layers", "metal": "Au", "substrate": "bare TiC(100)", "series": ["Whole layers on bare TiC(100), by the metal", "Whole layers of Au, by the substrate"], "slab": "The slab was cut from the bulk crystal, with 4 atomic layers. The lowest 2 are held at the bulk's places. Its cell has 8 atoms. ", "method": "Plane-wave PAW DFT, with a dipole correction, a 16×16 k-mesh shifted off Γ and 0.15 eV of Gaussian smearing, from which the energies are extrapolated to none. r²SCAN+rVV10 (cutoff 450 eV) chose the structures. PBEsol (420 eV), rev-vdW-DF2 (420 eV) and RPBE (420 eV) relaxed those again wherever they give a value, with no wider search. All are on r²SCAN+rVV10's lattice. In the DFT code each final energy had a search for lower electronic states with collinear spins, which doesn't try every magnetic order. There is no spin–orbit, zero-point or thermal term, and no vibrations were calculated. The free atom is in each method's lowest state, which needn't be the real atom's.", "search": "Each layer has one atom in the face's smallest cell. It was relaxed from several symmetric places on each of the lowest stacks so far. Each method then relaxed the best again from a shifted start with no symmetry, while the other places may be saddles. The face's smallest cell allows nothing with a longer period, such as a slightly denser or looser layer, a dislocation, a ripple, or an alloy or antiferromagnetic order within a layer, any of which could lie lower. The clean face is unreconstructed too, which favours wetting where the real one reconstructs.", "definitions": "A layer's energy is the best stack's with it less the best without it, for each atom, over the unstrained bulk metal. If the first is negative, a whole layer is lower than large islands on this bare surface, so the metal wets it in equilibrium. If it's positive, this pseudomorphic layer alone doesn't wet.", "known_errors": "This method missed our own mark against measurements. In r²SCAN+rVV10 the first layer's sign gave the observed growth in 29 of 35 pairs, and wrongly said 'wets' in 1 and 'does not wet' in 5, while guessing that metals alone are wetted gets 29. Most of the latter misses are cobalt's. Real growth needn't be in equilibrium, and no nitride or carbide was among those pairs. On twelve of their own faces, metals' layers, which should be zero, were within 0.04 eV of it (about 1% of their cohesive energies). The smallest cell can hold a layer that isn't stable. ", "layers'_energies_over_the_bulk_metal_eV": {"layer 1": {"r²SCAN+rVV10": 0.58, "PBEsol": 0.47, "rev-vdW-DF2": 0.39, "RPBE": 0.37}, "layer 2": {"r²SCAN+rVV10": -0.49, "PBEsol": -0.48, "rev-vdW-DF2": -0.44, "RPBE": -0.44}, "layer 3": {"r²SCAN+rVV10": 0.11, "PBEsol": 0.11, "rev-vdW-DF2": 0.08, "RPBE": 0.06}}, "agreement_on_the_sign": {"layer 1": "all 4 methods agree", "layer 2": "all 4 methods agree", "layer 3": "all 4 methods agree"}, "first_layer's_change_of_the_surface_energy_J_per_m2": {"r²SCAN+rVV10": 0.99, "PBEsol": 0.8, "rev-vdW-DF2": 0.67, "RPBE": 0.64}, "first_layer's_binding_against_free_atoms_eV": {"r²SCAN+rVV10": 3.24, "PBEsol": 3.27, "rev-vdW-DF2": 2.98, "RPBE": 2.08}, "free_atom's_unpaired_electrons": {"r²SCAN+rVV10": 1.0, "PBEsol": 1.0, "rev-vdW-DF2": 1.0, "RPBE": 1.0}, "bulk_metal_cohesive_energy_eV": {"r²SCAN+rVV10": 3.82, "PBEsol": 3.73, "rev-vdW-DF2": 3.37, "RPBE": 2.46}, "in_r²SCAN+rVV10": {"surface_cell_ang": [[2.542, -1.695], [1.695, 2.542]], "bulk_metal": "fcc, with a = 4.101 Å", "principal_strains_of_the_layers_percent": {"against its own fcc (100)": [5.4, 5.4]}, "clean_slab": {"work_function_eV": 4.52}, "with 1 layer": {"neighbours_beneath_from_the_first_layer_up": ["1 C at 2.16 Å, and straight above C at a depth of 2.16 Å"], "top_layer's_other_places_over_this_one_eV": {"2 C at 2.81 Å and 2 Ti at 2.85 Å": 0.31, "1 Ti at 2.77 Å, and straight above Ti at a depth of 2.77 Å": 0.46}, "bader_charges_from_the_first_layer_up_e": [-0.17], "Hirshfeld_moments_from_the_first_layer_up_muB": [0.0], "top_layer's_d_band_centre_within_-10_to_8_eV_of_the_Fermi_level_eV": -3.66, "work_function_eV": 5.46, "atoms_ang": ["Ti 0.000 0.000 2.000", "C 2.118 0.424 2.000", "C 0.000 0.000 4.160", "Ti 2.118 0.424 4.160", "Ti 0.000 0.000 6.290", "C 2.118 0.424 6.327", "Ti 2.118 0.424 8.412", "C 0.000 0.000 8.464", "Au 0.000 0.000 10.620"]}, "with 2 layers": {"neighbours_beneath_from_the_first_layer_up": ["1 C at 2.13 Å, and straight above C at a depth of 2.13 Å", "4 Au at 2.83 Å, and straight above Ti at a depth of 4.01 Å"], "bader_charges_from_the_first_layer_up_e": [-0.07, -0.08], "Hirshfeld_moments_from_the_first_layer_up_muB": [0.0, 0.0], "top_layer's_d_band_centre_within_-10_to_8_eV_of_the_Fermi_level_eV": -3.54, "work_function_eV": 4.7, "atoms_ang": ["Ti 0.000 0.000 2.000", "C 2.118 0.424 2.000", "C 0.000 0.000 4.160", "Ti 2.118 0.424 4.160", "Ti 0.000 0.000 6.290", "C 2.118 0.424 6.328", "Ti 2.118 0.424 8.401", "C 0.000 0.000 8.456", "Au 0.000 0.000 10.586", "Au 2.118 0.424 12.414"]}, "with 3 layers": {"neighbours_beneath_from_the_first_layer_up": ["1 C at 2.14 Å, and straight above C at a depth of 2.14 Å", "4 Au at 2.87 Å, and straight above Ti at a depth of 4.08 Å", "4 Au at 2.84 Å, and straight above Au at a depth of 3.74 Å"], "bader_charges_from_the_first_layer_up_e": [-0.11, 0.01, -0.05], "Hirshfeld_moments_from_the_first_layer_up_muB": [0.0, 0.0, 0.0], "top_layer's_d_band_centre_within_-10_to_8_eV_of_the_Fermi_level_eV": -3.32, "work_function_eV": 5.26, "atoms_ang": ["Ti 0.000 0.000 2.000", "C 2.118 0.424 2.000", "C 0.000 0.000 4.160", "Ti 2.118 0.424 4.160", "Ti 0.000 0.000 6.294", "C 2.118 0.424 6.325", "Ti 2.118 0.424 8.410", "C 0.000 0.000 8.453", "Au 0.000 0.000 10.595", "Au 2.118 0.424 12.490", "Au 4.237 0.847 14.332"]}}, "run_times": ["r²SCAN+rVV10 relaxation of a clean slab (8 atoms): 42 s on 16 vCPUs (AMD EPYC).", "r²SCAN+rVV10 relaxation of whole layers, with the search for lower states, in the DFT code, 8 runs (9 to 11 atoms): 54 to 325 s each on 8 vCPUs (AMD EPYC, Intel Xeon).", "r²SCAN+rVV10 relaxation of whole layers from a shifted start, with no symmetry, in the DFT code, 7 runs (9 to 11 atoms): 32 to 73 s each on 8 vCPUs (AMD EPYC).", "PBEsol relaxation of a clean slab (8 atoms): 7 s on 16 vCPUs (AMD EPYC).", "PBEsol relaxation of whole layers, with the search for lower states, in the DFT code, 3 runs (9 to 11 atoms): 38 to 53 s each on 8 vCPUs (AMD EPYC).", "PBEsol relaxation of whole layers from a shifted start, with no symmetry, in the DFT code, 3 runs (9 to 11 atoms): 33 to 52 s each on 8 vCPUs (AMD EPYC).", "rev-vdW-DF2 relaxation of a clean slab (8 atoms): 9 s on 16 vCPUs (AMD EPYC).", "rev-vdW-DF2 relaxation of whole layers, with the search for lower states, in the DFT code, 3 runs (9 to 11 atoms): 51 to 64 s each on 8 vCPUs (AMD EPYC).", "rev-vdW-DF2 relaxation of whole layers from a shifted start, with no symmetry, in the DFT code, 3 runs (9 to 11 atoms): 28 to 46 s each on 8 vCPUs (AMD EPYC).", "RPBE relaxation of a clean slab (8 atoms): 9 s on 16 vCPUs (AMD EPYC).", "RPBE relaxation of whole layers, with the search for lower states, in the DFT code, 3 runs (9 to 11 atoms): 42 to 50 s each on 8 vCPUs (AMD EPYC).", "RPBE relaxation of whole layers from a shifted start, with no symmetry, in the DFT code, 3 runs (9 to 11 atoms): 32 to 47 s each on 8 vCPUs (AMD EPYC).", "r²SCAN+rVV10 single point of a clean slab, with the search for lower states, in the DFT code (8 atoms): 41 s on 16 vCPUs (AMD EPYC).", "r²SCAN+rVV10 states of a free atom in the DFT code (1 atoms): 21 s on 8 vCPUs (AMD EPYC).", "r²SCAN+rVV10 relaxation of a bulk metal in the DFT code (1 atoms): 8 s on 8 vCPUs (AMD EPYC).", "PBEsol single point of a clean slab, with the search for lower states, in the DFT code (8 atoms): 27 s on 16 vCPUs (AMD EPYC).", "PBEsol states of a free atom in the DFT code (1 atoms): 10 s on 8 vCPUs (AMD EPYC).", "PBEsol relaxation of a bulk metal in the DFT code (1 atoms): 7 s on 8 vCPUs (AMD EPYC).", "rev-vdW-DF2 single point of a clean slab, with the search for lower states, in the DFT code (8 atoms): 26 s on 16 vCPUs (AMD EPYC).", "rev-vdW-DF2 states of a free atom in the DFT code (1 atoms): 17 s on 8 vCPUs (AMD EPYC).", "rev-vdW-DF2 relaxation of a bulk metal in the DFT code (1 atoms): 7 s on 8 vCPUs (AMD EPYC).", "RPBE single point of a clean slab, with the search for lower states, in the DFT code (8 atoms): 24 s on 16 vCPUs (AMD EPYC).", "RPBE states of a free atom in the DFT code (1 atoms): 9 s on 8 vCPUs (AMD EPYC).", "RPBE relaxation of a bulk metal in the DFT code (1 atoms): 7 s on 8 vCPUs (AMD EPYC)."]}